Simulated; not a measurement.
{"material": "amorphous La₅₃Si₂₈Al₁₉ oxide", "family": "silicate, aluminate and oxynitride glasses", "design": {"Al": 19, "Mg": 0, "Sr": 0, "La": 53, "Y": 0, "Sc": 0, "Ta": 0, "Ti": 0, "nitrogen": 0}, "nominal_atomic_percent": {"La": 20.08, "Si": 10.61, "Al": 7.2, "O": 62.12}, "method": "One small cell of this glass, which a learned potential quenched from the melt. r²SCAN in the DFT code relaxed the atoms without spin, in a cell whose volume the potential had set, and HSE06 was run on the result. A gap lies between a cell's highest filled and lowest empty levels at Γ, so tail and defect states count. The formation energy is from the elements' crystals and O₂ and N₂ molecules, with no correction. The quench is many orders of magnitude faster than any real melt's, and the glass has no hydrogen or pores, so a deposited film may be denser or lighter. This composition may crystallise or unmix when it is really melted.", "check_against_measurements": "None of these values has been checked against measurements.", "atoms_in_the_cell": {"Al": 6, "La": 16, "O": 51, "Si": 9}, "shows_crystalline_order": false, "formation_energy_ev_per_atom": -3.412, "r2scan_gap_ev": 4.309, "hse06_gap_ev": 5.398, "relaxation": {"converged": true, "steps": 7, "energy_change_ev": -0.091, "largest_force_left_ev_per_angstrom": 0.018}, "structure_from_the_learned_potential": {"cubic_cell_side_angstrom": 10.667, "positions_angstrom": {"Al": [[3.261, 9.49, 9.408], [6.16, 4.986, 4.702], [0.022, 8.361, 6.778], [0.845, 3.905, 4.744], [3.216, 1.659, 10.61], [3.018, 8.893, 6.554]], "La": [[6.144, 5.29, 1.426], [5.651, 9.628, 3.778], [8.638, 9.593, 1.074], [10.174, 1.62, 6.506], [9.542, 6.508, 3.835], [3.604, 2.449, 3.14], [1.981, 6.976, 0.704], [3.142, 6.114, 4.4], [10.592, 2.853, 10.283], [7.347, 3.328, 8.411], [5.307, 6.595, 7.974], [8.194, 2.397, 3.426], [6.846, 10.428, 8.182], [3.02, 1.754, 7.317], [1.902, 9.687, 3.861], [0.82, 5.269, 7.625]], "O": [[5.81, 6.864, 10.314], [3.604, 0.51, 9.385], [0.354, 5.43, 10.221], [2.311, 10.48, 6.257], [4.126, 2.767, 5.432], [9.754, 7.02, 7.433], [3.589, 5.133, 0.658], [1.499, 9.298, 9.577], [2.797, 3.132, 9.677], [4.942, 4.753, 3.413], [8.952, 7.172, 9.898], [3.798, 8.459, 5.046], [4.063, 8.841, 7.97], [9.226, 0.446, 4.524], [8.249, 1.389, 7.493], [1.323, 1.426, 3.579], [4.649, 1.751, 0.929], [5.542, 1.599, 7.17], [9.875, 3.32, 4.666], [5.176, 4.32, 9.274], [7.015, 0.53, 1.859], [6.097, 1.355, 4.423], [0.352, 10.182, 2.051], [9.825, 0.015, 10.109], [8.345, 8.803, 3.306], [2.957, 5.655, 8.788], [7.347, 9.554, 5.595], [3.886, 8.597, 0.115], [0.64, 5.642, 5.201], [10.014, 6.806, 1.537], [2.054, 4.146, 3.521], [9.966, 1.969, 1.765], [6.482, 9.417, 10.475], [7.587, 5.638, 8.074], [10.0, 8.653, 5.186], [1.404, 3.266, 6.339], [0.938, 1.187, 8.666], [5.729, 7.97, 1.984], [9.875, 3.567, 8.282], [3.763, 0.043, 3.191], [1.791, 1.605, 0.999], [1.66, 7.769, 6.726], [2.071, 7.451, 2.842], [10.337, 9.805, 7.672], [6.876, 1.605, 10.039], [6.68, 3.554, 5.681], [5.265, 6.036, 5.761], [7.558, 5.372, 3.683], [7.325, 8.143, 8.01], [6.697, 3.056, 1.642], [8.59, 4.725, 0.372]], "Si": [[0.343, 10.367, 9.058], [5.5, 8.275, 0.399], [0.64, 1.116, 2.138], [8.385, 7.001, 8.347], [6.307, 1.654, 0.884], [8.693, 9.596, 4.708], [3.656, 4.557, 9.796], [5.656, 2.257, 5.682], [9.587, 5.971, 0.189]]}}, "structure_relaxed_by_dft": {"cubic_cell_side_angstrom": 10.667, "positions_angstrom": {"Al": [[3.266, 9.491, 9.422], [6.13, 4.982, 4.694], [0.025, 8.358, 6.798], [0.826, 3.927, 4.757], [3.21, 1.658, 10.593], [3.025, 8.922, 6.564]], "La": [[6.176, 5.317, 1.43], [5.649, 9.616, 3.779], [8.634, 9.568, 1.091], [10.209, 1.615, 6.498], [9.518, 6.529, 3.849], [3.574, 2.449, 3.111], [2.022, 6.961, 0.715], [3.135, 6.109, 4.434], [10.533, 2.839, 10.277], [7.316, 3.334, 8.337], [5.322, 6.622, 7.976], [8.18, 2.363, 3.427], [6.879, 10.428, 8.168], [3.045, 1.779, 7.321], [1.92, 9.686, 3.865], [0.801, 5.256, 7.65]], "O": [[5.788, 6.859, 10.318], [3.607, 0.508, 9.373], [0.346, 5.453, 10.222], [2.328, 10.519, 6.275], [4.114, 2.737, 5.392], [9.782, 7.037, 7.533], [3.611, 5.105, 0.627], [1.501, 9.307, 9.555], [2.807, 3.138, 9.646], [4.918, 4.756, 3.403], [8.907, 7.17, 9.975], [3.825, 8.487, 5.064], [4.053, 8.826, 7.987], [9.234, 0.43, 4.543], [8.263, 1.405, 7.483], [1.331, 1.4, 3.54], [4.651, 1.757, 0.905], [5.544, 1.57, 7.123], [9.873, 3.299, 4.673], [5.176, 4.323, 9.199], [7.009, 0.528, 1.83], [6.107, 1.334, 4.394], [0.355, 10.152, 2.024], [9.79, 10.622, 10.082], [8.31, 8.815, 3.345], [2.96, 5.66, 8.77], [7.344, 9.579, 5.652], [3.883, 8.594, 0.131], [0.595, 5.657, 5.21], [10.065, 6.837, 1.561], [2.036, 4.16, 3.535], [9.958, 1.924, 1.756], [6.47, 9.42, 10.448], [7.609, 5.637, 8.118], [9.969, 8.626, 5.218], [1.427, 3.306, 6.344], [0.906, 1.197, 8.683], [5.772, 7.974, 1.964], [9.867, 3.571, 8.257], [3.762, 0.04, 3.188], [1.77, 1.597, 0.964], [1.667, 7.79, 6.693], [2.135, 7.444, 2.832], [10.36, 9.827, 7.652], [6.892, 1.643, 10.014], [6.661, 3.532, 5.642], [5.223, 5.978, 5.79], [7.538, 5.415, 3.707], [7.344, 8.148, 8.037], [6.704, 3.054, 1.64], [8.63, 4.743, 0.473]], "Si": [[0.337, 10.369, 9.056], [5.508, 8.277, 0.389], [0.638, 1.079, 2.11], [8.391, 7.01, 8.404], [6.314, 1.67, 0.861], [8.676, 9.594, 4.749], [3.669, 4.557, 9.758], [5.641, 2.235, 5.639], [9.609, 5.987, 0.239]]}}, "run_times": ["a learned potential's quench at 7 K/ps in LAMMPS, 4 melts to a run, 4 runs (399 to 401 atoms): 2,780 to 2,839 s each on 4 vCPUs (AMD EPYC).", "a learned potential's quench of 6 small cells in LAMMPS (79 atoms): 216 s on 4 vCPUs (AMD EPYC).", "r²SCAN relaxation, 6 runs (79 to 82 atoms): 27 to 76 s each on 16 vCPUs (AMD EPYC).", "r²SCAN single point, 6 runs (79 to 82 atoms): 9 to 14 s each on 16 vCPUs (AMD EPYC, Intel Xeon).", "HSE06 single point, 6 runs (79 to 82 atoms): 19 to 27 s each on 16 vCPUs (AMD EPYC, Intel Xeon)."]}